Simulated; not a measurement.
{"series": "Pairs of Bi on a site of Si with a defect on a site of Si in silicon, at the charge 0", "what_changes": "the partner", "about": "These values are gathered from the members' own records, and the series may have further members that aren't given here. A pair of members is compared in the methods that have both. The methods disagree on it if two put it in opposite orders, each by more than any stated margin, and it's otherwise too close to tell if one is within that margin. Signs are counted likewise. A percentage is null where the mean size is within the margin. Agreement between methods doesn't show that they're right.", "quantities": [{"quantity": "the relaxation volume, in Å³", "methods_and_checks": ["Plane-wave PAW DFT, from supercells' stresses, with each method on its own lattice. Against measurements, and as a share of their mean size, HSE06 missed the volumes of 12 dopants in Si, Ge, GaAs and diamond by 20% on average, the pressure shifts of 16 levels in Si, Ge, GaAs and InP by 19%, and the traceless dipoles of 6 defects in Si and diamond by 26%, with every clear sign right. Most of those levels' shifts are largely the band's own. No other host was checked, and so no oxide or nitride."], "members": [{"member": "Al on a site of Si", "HSE06": 19.5, "DD-r²SCAN": 19.6, "r²SCAN": 19.9}, {"member": "Au on a site of Si", "HSE06": 18.1, "DD-r²SCAN": 18.2, "r²SCAN": 18.6}, {"member": "B on a site of Si", "HSE06": -1.8, "DD-r²SCAN": -1.4, "r²SCAN": -1.2}, {"member": "C on a site of Si", "HSE06": -6.6, "DD-r²SCAN": -5.9, "r²SCAN": -5.9}, {"member": "Ga on a site of Si", "HSE06": 18.0, "DD-r²SCAN": 17.7, "r²SCAN": 17.9}, {"member": "In on a site of Si", "HSE06": 25.8, "DD-r²SCAN": 25.9, "r²SCAN": 26.2}, {"member": "N on a site of Si", "HSE06": -9.0, "DD-r²SCAN": -8.4, "r²SCAN": -8.2}, {"member": "Pt on a site of Si", "HSE06": 13.8, "DD-r²SCAN": 14.2, "r²SCAN": 14.5}, {"member": "S on a site of Si", "HSE06": 11.9, "DD-r²SCAN": 12.6, "r²SCAN": 12.7}, {"member": "Se on a site of Si", "HSE06": 17.2, "DD-r²SCAN": 18.0, "r²SCAN": 18.2}, {"member": "Te on a site of Si", "HSE06": 24.6, "DD-r²SCAN": 25.4, "r²SCAN": 25.6}, {"member": "Zn on a site of Si", "HSE06": 17.1, "DD-r²SCAN": 16.5, "r²SCAN": 16.4}, {"member": "a vacancy of Si", "HSE06": 1.9, "DD-r²SCAN": 2.6, "r²SCAN": 1.7}], "agreement": {"margin": 0.7, "all methods": {"on_each_member's_sign": {"agree": 13, "disagree": 0}, "on_each_pair's_order": {"agree": 73, "disagree": 0, "too_close_to_tell": 5}}, "DD-r²SCAN against HSE06": {"on_each_member's_sign": {"agree": 13, "disagree": 0}, "on_each_pair's_order": {"agree": 73, "disagree": 0, "too_close_to_tell": 5}, "mean_difference": 0.346, "mean_absolute_difference_as_percent_of_the_mean_size": 3.4, "mean_absolute_difference_in_changes_between_members_as_percent_of_their_mean_size": 3.8}, "r²SCAN against HSE06": {"on_each_member's_sign": {"agree": 13, "disagree": 0}, "on_each_pair's_order": {"agree": 73, "disagree": 0, "too_close_to_tell": 5}, "mean_difference": 0.454, "mean_absolute_difference_as_percent_of_the_mean_size": 4.3, "mean_absolute_difference_in_changes_between_members_as_percent_of_their_mean_size": 4.2}}}]}